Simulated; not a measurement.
{"property": "structure and energy of a dislocation's core", "host": "ZnSe", "host_structure": "zinc-blende", "dislocation": "perfect 60° dislocation", "burgers_vector": "1/2⟨110⟩, 4.01 Å long", "line": "⟨110⟩", "glide_plane": "{111}", "form": "another bonding, which relaxed from the start 'glide set, with a 5/7 ring and its core atoms paired along the line' (rings as seen along the line)", "series": "The perfect 60° dislocation by host and by form, and the dislocations of ZnSe.", "cell": "A periodic cell of 288 atoms, 8.0 Å long along the line, has two straight dislocations of opposite sign. Each lies 20 Å from the nearest other, and the cell was strained to cancel its mean stress, except along the line. They were begun undissociated, and the cell is too small for widely split partials. The two cores are chemically unlike, and can carry opposite charges, which shifts each one's electrostatic potential.", "method": "Plane-wave PAW DFT, at 0 K, with no vibrations or spin–orbit coupling. Every run has a cutoff of 330 eV (the middle of its fade, and below the program's default for many elements), with the DFT code's larger frozen core for Se, and Gaussian smearing of 0.01 eV. r²SCAN relaxed the structures, at its own lattice. The values in HSE06 and a dielectric-dependent r²SCAN hybrid (15.6% exact exchange, which is 1/ε∞ in r²SCAN) are single points on those. Each supercell's energy follows the DFT code's search for lower electronic states, magnetic ones included. Forces are under 0.005 eV/Å on a 1×1×2 k-mesh that is shifted by a quarter step. The final energies and bands are on Γ-centred meshes, of 1×1×6 in r²SCAN, and 1×1×4 in HSE06 and the dielectric-dependent r²SCAN hybrid.", "search": "Classical potentials, fitted to other crystals of this sort or to this one, relaxed 9527 starts from elasticity, some after heating. DFT relaxed 4 of their low or well-known forms. The learned potential PET-MAD then relaxed 480 random leaps from the lowest, and DFT relaxed 4 of its other forms. Any that then split widely, glided or reacted with its partner is left out, though it may be lower. Only neutral, stoichiometric cells of this period were tried.", "definition": "Energies are for each Å of one dislocation, as the mean of the two. The excess is over the same atoms in the perfect crystal, and depends on this cell. The core's energy is that less the array's anisotropic elastic energy, such that a lone dipole of width d along x has 2 E_core + 2 K ln(d/b). So it depends on the choice of b as the core's radius. The excess volume is the cell's over the crystal's for the same atoms, at the crystal's length along the line. Forms are compared by the core's energy, with r²SCAN's elastic energies in every method.", "known_errors": "This kind of calculation missed its check against measurements. Only 4 of 11 HSE06 level depths were within a factor of 1.5 (median error 61%), and those of partials in CdTe, ZnSe and GaN, which charge each other in these cells, were 680–850% too deep. r²SCAN matched 9 of 11 imaged forms, no better than guessing, missing AlN's edge and GaN's mixed core. Two spacings in CdTe were 1% and 11% too wide. Energies and bond lengths are unchecked. For the lowest forms of 12 partials and Lomer dislocations, a cell with 1.8 times the atoms changed the core's energy by 0.005 eV/Å (2%) on average, and the array's HSE06 gap by 0.05 eV (5%). Split and metallic cores can change several times as much. In 19 random cases, twice as many leaps from another seed found a lower form twice, by up to 0.015 eV/Å (4%), and once missed the first search's, by 0.07 eV/Å (12%). In 58 tests of r²SCAN, PBEsol and RPBE on small cells, these settings gave forces within 0.5% of those at 600 eV with the default cores.", "excess_energy_eV_per_ang": {"r²SCAN": 0.867, "HSE06": 0.865, "dielectric-dependent r²SCAN hybrid": 0.9}, "in_r²SCAN": {"core_energy_eV_per_ang": 0.42, "elastic_energy_eV_per_ang": 0.448, "prefactor_K_eV_per_ang": 0.316, "excess_volume_ang3_per_ang": 1.3, "crystal": {"lattice_ang": {"a": 5.667}, "stiffness_GPa": {"C11": 90, "C12": 53, "C44": 41}}}, "forms": {"energy_over_r²SCAN's_lowest_form_eV_per_ang": {"Zn core: a bonding that the learned potential proposed, split or spread over 8 Å; Se core: a bonding that the learned potential proposed, split or spread over 16 Å": {"r²SCAN": 0.0, "HSE06": 0.0, "dielectric-dependent r²SCAN hybrid": 0.0}, "another bonding, which relaxed from the start 'shuffle set, reconstructed'": {"r²SCAN": 0.009, "HSE06": -0.038, "dielectric-dependent r²SCAN hybrid": -0.027}, "another bonding, which relaxed from the start 'glide set, with a 5/7 ring and its core atoms paired along the line' (rings as seen along the line)": {"dielectric-dependent r²SCAN hybrid": 0.08}}, "caution": "Some of these results are doubtful; see the notes after them.", "starts_that_gave_no_form_of_their_own": {"shuffle set, with a fivefold column": "The two dislocations glided towards each other."}, "notes_on_the_results": {"caution": ["The forms' two cores ended from 20 to 22 Å apart along x. The elastic term makes up for that only roughly: one 60° core of Si differed by 0.06 eV/Å (18%) between 17 and 21 Å."]}}, "Kohn_Sham_levels": {"about": "In eV above the perfect crystal's valence edge, as the potential at the atoms farthest from the cores places it, and at the mesh's k-points. They include the shifts from the array's strain. Where has_gap is false, bands overlap or are partly filled. bands has up to four filled and four empty ones that reach into the gap (in a magnetic cell each is one spin's), each as its lowest and highest level, its filling, and at its end nearest mid-gap its shares within 2.3 bonds of the Zn core and the Se core (where an even spread gives 0.12).", "r²SCAN": {"crystal's_gap": 1.88, "highest_filled_level": 1.09, "lowest_empty_level": 1.71, "has_gap": true}, "HSE06": {"crystal's_gap": 2.42, "highest_filled_level": 1.14, "lowest_empty_level": 2.24, "has_gap": true, "bands": [[0.02, 0.16, 1.0, 0.01, 0.58], [0.04, 0.18, 1.0, 0.01, 0.67], [0.29, 0.38, 1.0, 0.0, 0.69], [1.09, 1.14, 1.0, 0.0, 0.9], [2.24, 2.78, 0.0, 0.25, 0.08]]}, "dielectric-dependent r²SCAN hybrid": {"crystal's_gap": 2.83, "highest_filled_level": 1.17, "lowest_empty_level": 2.62, "has_gap": true}}, "structure_in_r²SCAN": {"about": "z is along the line, and y normal to {111}. The atoms nearest to a core are given as element, x, y and z in Å from its middle, and Löwdin charge in e (less the cell's mean). Atoms count as bonded within 1.2 times the crystal's bond, and like ones that share no unlike neighbour within 1.22 times their covalent radii's sum and 1.4 bonds (1.5 if both lack a neighbour). A core is named after the element of most of its oddly bonded atoms.", "cell_ang": [[18.83, -19.71, -0.77], [22.78, 19.71, 0.7], [0.0, 0.0, 8.01]], "Zn core": {"period_ang": 8.01, "in_8.01_ang_of_line": {"rings_of_3_4_5_or_7_atoms": {"3": 1, "5": 4, "7": 6}, "atoms_without_their_four_usual_neighbours": {"Zn bonded to 2 Se and 2 Zn": 2, "Zn bonded to 3 Se": 1, "Zn bonded to 3 Se and 2 Zn": 1}}, "shortest_and_longest_bonds_ang": {"Zn–Se": [2.35, 2.67], "Zn–Zn": [2.45, 2.56]}, "least_and_greatest_bond_angle_deg": [58, 150], "least_and_greatest_Voronoi_volume_percent_over_the_crystal's": [-12.9, 15.1], "electron's_potential_energy_around_it_over_the_far_atoms'_eV": -0.25, "atoms": ["Zn 0.83 0.51 7.31 0.97", "Zn -1.25 0.56 0.78 0.86", "Zn -1.40 0.62 6.32 0.87", "Zn 1.52 0.55 3.19 1.11", "Se 1.71 -0.61 5.23 -1.15", "Se 1.85 -0.65 1.16 -1.16", "Se -3.05 -0.61 1.90 -1.16", "Se -1.59 2.85 5.44 -1.20", "Se -1.57 2.86 1.46 -1.19", "Se 1.70 2.80 7.32 -1.19", "Zn 1.15 -3.08 4.83 1.14", "Se 1.66 2.90 3.30 -1.16", "Zn 1.17 -3.14 0.83 1.14", "Se -3.30 -0.69 5.88 -1.16", "Zn 0.64 3.73 5.38 1.17", "Zn 0.66 3.76 1.26 1.16", "Se -1.28 -3.76 4.44 -1.14", "Se -1.27 -3.77 0.43 -1.14", "Zn -2.62 -3.06 2.35 1.14", "Zn -2.64 -3.10 6.37 1.14", "Zn 4.24 0.22 5.14 1.14", "Zn 4.32 0.23 1.07 1.14", "Zn -4.39 0.25 3.81 1.15", "Zn -4.45 0.17 7.91 1.14", "Zn -2.75 3.63 3.45 1.17", "Se 2.33 -3.91 6.84 -1.14", "Zn -2.70 3.68 7.47 1.15", "Se 2.33 -3.92 2.85 -1.14"]}, "Se core": {"period_ang": 8.01, "in_8.01_ang_of_line": {"rings_of_3_4_5_or_7_atoms": {"5": 2, "7": 2}, "atoms_without_their_four_usual_neighbours": {"Se bonded to 1 Se and 2 Zn": 2, "Se bonded to 3 Zn": 2}}, "shortest_and_longest_bonds_ang": {"Zn–Se": [2.34, 2.62], "Se–Se": [2.44, 2.44]}, "least_and_greatest_bond_angle_deg": [90, 131], "least_and_greatest_Voronoi_volume_percent_over_the_crystal's": [-6.4, 16.0], "electron's_potential_energy_around_it_over_the_far_atoms'_eV": 0.25, "atoms": ["Se 0.98 -0.67 1.30 -0.55", "Se -1.19 -0.66 6.89 -1.08", "Se 1.17 -0.73 3.74 -0.60", "Se -1.96 -0.70 2.92 -1.19", "Zn -2.30 0.24 0.81 1.15", "Zn -2.32 0.27 5.03 1.15", "Se -1.39 2.67 1.15 -1.14", "Se -1.40 2.68 5.16 -1.14", "Zn 3.03 0.19 0.25 1.12", "Zn 1.32 -3.03 0.67 1.15", "Zn 3.31 0.24 4.02 1.14", "Zn 1.36 -3.06 4.41 1.15", "Zn -1.87 -2.95 6.78 1.16", "Zn 1.10 3.33 5.42 1.13", "Zn 1.10 3.35 1.42 1.13", "Se 2.43 2.57 7.54 -1.14", "Se 2.50 2.65 3.52 -1.15", "Zn -2.03 -3.05 2.78 1.17", "Se -0.88 -3.91 4.73 -1.17", "Se -0.91 -3.93 0.78 -1.17", "Se 4.25 -0.51 6.19 -1.14", "Zn -2.54 3.52 3.14 1.14", "Zn -2.53 3.54 7.16 1.14", "Se 2.39 -3.74 6.55 -1.14", "Se 4.55 -0.56 2.09 -1.16"]}}, "run_times": ["r²SCAN relaxations of a clean dipole's atoms and cell, in the DFT code, 8 runs (288 atoms): 634 to 1,777 s each on 16 vCPUs (AMD EPYC).", "r²SCAN single point of a clean dipole, with a search for lower electronic states, in the DFT code (288 atoms): 27 s on one H200.", "HSE06 single point of a clean dipole, with a search for lower electronic states, in the DFT code (288 atoms): 45 s on one H100.", "dielectric-dependent r²SCAN hybrid single point of a clean dipole, with a search for lower electronic states, in the DFT code (288 atoms): 54 s on one H200.", "a search for other forms of the cores, with the learned potential PET-MAD, 3 runs (288 atoms): 662 to 780 s each on 16 vCPUs (AMD EPYC).", "r²SCAN single point of the perfect supercell, with a search for lower electronic states, in the DFT code (288 atoms): 22 s on one H200.", "HSE06 single point of the perfect supercell, with a search for lower electronic states, in the DFT code (288 atoms): 31 s on one H100.", "dielectric-dependent r²SCAN hybrid single point of the perfect supercell, with a search for lower electronic states, in the DFT code (288 atoms): 44 s on one H200."]}